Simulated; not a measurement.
{"material": "Fm-3m NdSe(100) on Cmcm BaZnOS(010)", "family": "metals on semiconductors and insulators", "design": {"substrate": "BaZnOS", "film": "NdSe", "fit": 1}, "method": "One abrupt interface between two stoichiometric slabs in vacuum, at 0 K, with the film strained to the substrate. Indices are on the axes of each space group's standard setting. Each crystal was relaxed beforehand in r²SCAN+rVV10 in VASP. The learned potential PET-MAD ranked its faces and endings, and with D3 chose the arrangement, and but for magnetic metals and some other magnets set the film's thinning and inner displacements and each slab's far face, which DFT holds as they are. r²SCAN+rVV10 in our DFT code (PAW, 480 eV, dipole correction) relaxed up to 6 Å on each side of the interface, and the same atoms of each slab alone, for up to three pairs of endings. The values are those of the pair with the highest work of separation less the cost of its two cuts, which is the potential's less what the bare slabs gain in DFT. Band edges are those of the unstrained bulk crystals in HSE06, plus any spin–orbit shift from r²SCAN in VASP, lined up by the atoms' potentials in each slab's middle, and followed to the interface along any field there.", "check_against_measurements": {"summary": "The barriers were compared with published measurements on 249 pairs, whatever face was measured and with a pair's two barriers related by its measured gap, and were 0.45 eV off for electrons and 0.53 for holes (root mean square), with the largest misses on wide gaps. Their differences between two substrates under one metal beat predicting none, though for electrons only narrowly without the gaps of over 5 eV, but those between two metals on one substrate didn't: they were 0.44 eV off against 0.38, though 70% of those measured at 0.2 eV or more had the right sign. The works were compared with those of 62 pairs, mostly from liquid drops on ceramics or glass and then raised by 28% (the median by which the solid metals' calculated surface energies exceed their liquids' measured surface tensions), and were 0.76 J/m² too high on average, most of all on nitrides, SiC and diamond, and their differences were worse than predicting none (1.04 against 0.54 J/m²). The dipole is unchecked. Where two metals' barriers were calculated to differ by 0.65 eV or more, the measured difference was typically a third of that, so a ranking of metals is the calculation's, and may not hold in real contacts. The 25 electron barriers that were calculated at 0.6 eV or less, with 1.5 eV or more for holes, were 0.5 eV too low on average. About a fifth of the library was added after this comparison: most of its magnets, ordered alloys and semimetals, every crystal of over 24 atoms, and those with Pr, Nd or a noble gas. Eleven electron barriers with those metals, seven of them Cr's, were then 0.77 eV off, or 0.43 without Cr on BN, which was 2.2 eV too low. Three more were stopped unfinished.", "properties": {"electron barrier": {"bar": "missed, with an error in a change of substrate of 0.63 eV, against a bar of 0.40 and 1.31 for predicting no change", "least_change_taken_as_resolved": "0.65 eV"}, "hole barrier": {"bar": "missed, with an error in a change of substrate of 0.80 eV, against a bar of 0.40 and 1.71 for predicting no change", "least_change_taken_as_resolved": "0.8 eV"}}, "failed": {"a barrier's change between two metals on one substrate": "an error of 0.44 eV, against a bar of 0.40 and 0.38 for predicting no change", "work of separation": "an error in a change of 1.04 J/m², against a bar of 0.45 and 0.54 for predicting no change"}}, "warnings": ["The 4f electrons of Nd are held in the core, as for a trivalent atom, by pslibrary's PAW files with an added f projector that was set by agreement with VASP.", "Nothing tests how far the two crystals would react in time, or whether this interface could be grown. Other faces, endings or oxygen contents can give very different values."], "caution": "Some of these results are doubtful; see the notes after them.", "substrate": {"formula": "BaZnOS", "space_group": "Cmcm", "lattice_lengths_A": [3.932, 12.838, 6.094], "face": "(010)", "cells_in_the_ending": 1, "outer_planes_before_relaxing": "S, BaZn at 1.2 Å, O₂ at 2.5 Å", "on_the_relaxed_bare_face": "each element's outermost atom lies at a depth of 0.0 Å for S, 1.2 Å for Zn, 1.2 Å for Ba and 2.4 Å for O", "hse06_gap_eV": 3.38, "r2scan_rvv10_gap_without_spin_orbit_coupling_eV": 2.62, "spin_orbit_coupling_included": true, "bare_ionisation_energy_eV": 6.29, "bare_electron_affinity_eV": 2.91}, "film": {"formula": "NdSe", "space_group": "Fm-3m", "lattice_lengths_A": [5.956, 5.956, 5.956], "face": "(100)", "cells_in_the_ending": 1, "outer_planes_before_relaxing": "NdSe, NdSe at 3.0 Å", "on_the_relaxed_bare_face": "each element's outermost atom lies at a depth of 0.0 Å for Se and 0.4 Å for Nd", "note": "The lattice lengths are the unstrained crystal's, and the bare levels the strained film's.", "bare_work_function_eV": 2.49}, "fit": "4 cells of NdSe(100) on 3 of BaZnOS(010), with [001] along [001], in 71.9 Å² and 104 atoms; the film is strained by +2.3% and −1.0% in the plane and +0.1% along its normal", "values": {"electron_barrier_eV": 0.17, "hole_barrier_eV": 3.21, "work_of_separation_J_per_m2": 0.56, "shortest_distance_across_A": 2.95, "interface_dipole_eV": -0.59}, "standard_errors": {"electron_barrier_eV": 0.2, "hole_barrier_eV": 0.2, "interface_dipole_eV": 0.2}, "definitions": {"electron_barrier_eV": "The substrate's conduction edge less the Fermi level.", "hole_barrier_eV": "The Fermi level less the substrate's valence edge.", "work_of_separation_J_per_m2": "The energy to part the interface into two relaxed slabs, with the film still strained.", "shortest_distance_across_A": "The shortest distance between an atom of the substrate and one of the film.", "interface_dipole_eV": "How far joining raises the film's levels against the substrate's, from where a common vacuum level puts them.", "standard_errors": "Rough allowances for tied endings, a field in a slab, charge in r²SCAN's bands or a semimetal's gap on the k-mesh. They aren't statistical, and leave out the method's own error."}, "search": ["the learned potential PET-MAD, with D3's dispersion, relaxed 32 placings, and has a work of separation of 0.64 J/m² for this one", "BaZnOS ends, before relaxing and in one cell of its face, in S, BaZn at 1.2 Å, O₂ at 2.5 Å", "NdSe ends, before relaxing and in one cell of its face, in NdSe, NdSe at 3.0 Å", "the potential has no spin, and was given La in place of Nd"], "other_endings": [], "bonding": "shortest distance across 2.95 Å (Nd–S, the film's atom first); contacts within 1.17 times their covalent radii and 0.7 Å of both atoms' shortest: Nd–S 7.0 per nm² at 2.95–3.40 Å, Se–Ba 1.4 per nm² at 3.67 Å", "structure": {"cell_A": [[0.0, 6.094, 0.0], [-11.796, 0.0, 0.0], [0.0, 0.0, 43.2]], "symbols": "S Ba Zn O O Zn Ba S S Ba Zn O O Zn Ba S S Ba Zn O O Zn Ba S S Ba Zn O O Zn Ba S S Ba Zn O O Zn Ba S S Ba Zn O O Zn Ba S S Ba Zn O O Zn Ba S S Ba Zn O O Zn Ba S S Ba Zn O O Zn Ba S Nd Se Nd Se Nd Se Nd Se Nd Se Nd Se Nd Se Nd Se Nd Se Nd Se Nd Se Nd Se Nd Se Nd Se Nd Se Nd Se", "substrate_atoms": 72, "positions_from_the_learned_potential_A": [[-5.9, 1.52, 6.76], [-5.9, 4.57, 7.92], [-7.87, 1.52, 7.92], [-7.87, 3.07, 9.22], [-7.87, 6.06, 9.21], [-3.93, 4.57, 10.51], [-5.89, 1.53, 10.56], [-5.9, 4.57, 11.7], [-7.86, 1.52, 13.15], [-7.86, 4.57, 14.27], [-5.9, 1.52, 14.37], [-5.9, 3.05, 15.64], [-5.9, 0.0, 15.64], [-5.9, 4.57, 16.9], [-3.93, 1.52, 17.01], [-7.86, 4.57, 18.12], [-5.9, 1.57, 19.65], [-5.9, 4.64, 20.66], [-7.88, 1.53, 20.81], [-7.87, 3.01, 22.17], [-7.98, 0.01, 22.06], [-3.87, 4.62, 23.33], [-5.89, 1.73, 23.4], [-5.9, 4.89, 24.41], [-1.97, 1.52, 6.76], [-1.96, 4.57, 7.92], [-3.93, 1.52, 7.92], [-3.94, 3.07, 9.22], [-3.93, 6.06, 9.21], [-0.0, 4.57, 10.51], [-1.96, 1.53, 10.56], [-1.97, 4.57, 11.7], [-3.93, 1.52, 13.15], [-3.93, 4.57, 14.27], [-1.97, 1.52, 14.37], [-1.97, 3.05, 15.64], [-1.97, 0.0, 15.64], [-1.97, 4.57, 16.9], [-0.0, 1.52, 17.01], [-3.93, 4.57, 18.12], [-1.97, 1.5, 19.58], [-1.96, 4.54, 20.61], [-3.91, 1.54, 20.81], [-3.92, 3.02, 22.16], [-3.82, 0.03, 22.07], [-0.0, 4.43, 23.27], [-1.93, 1.42, 23.38], [-1.91, 4.41, 24.55], [-9.83, 1.52, 6.76], [-9.83, 4.57, 7.92], [-0.0, 1.52, 7.92], [-0.0, 3.07, 9.22], [-0.0, 6.06, 9.21], [-7.86, 4.57, 10.51], [-9.83, 1.53, 10.56], [-9.83, 4.57, 11.7], [-11.8, 1.52, 13.15], [-11.8, 4.57, 14.27], [-9.83, 1.52, 14.37], [-9.83, 3.05, 15.64], [-9.83, 0.0, 15.64], [-9.83, 4.57, 16.9], [-7.86, 1.52, 17.01], [-11.8, 4.57, 18.12], [-9.82, 1.5, 19.58], [-9.83, 4.53, 20.61], [-11.8, 1.44, 20.75], [-0.01, 2.9, 22.07], [-11.8, 6.03, 22.09], [-7.93, 4.61, 23.33], [-9.86, 1.41, 23.38], [-9.89, 4.4, 24.55], [-0.01, 2.81, 36.13], [-0.0, 5.86, 36.44], [-0.0, 5.85, 33.26], [-0.0, 2.8, 33.22], [-0.0, 2.78, 30.15], [-0.0, 5.83, 30.13], [-0.01, 5.53, 27.07], [-0.01, 2.45, 26.97], [-5.9, 2.81, 36.13], [-5.9, 5.86, 36.44], [-5.9, 5.85, 33.26], [-5.9, 2.8, 33.22], [-5.9, 2.81, 30.21], [-5.9, 5.86, 30.23], [-5.9, 5.75, 27.26], [-5.9, 2.67, 27.07], [-2.95, 5.86, 36.13], [-2.95, 2.81, 36.44], [-2.95, 2.81, 33.26], [-2.95, 5.85, 33.22], [-2.95, 5.86, 30.24], [-2.95, 2.81, 30.22], [-2.93, 2.97, 27.26], [-2.98, 6.05, 27.21], [-8.85, 5.86, 36.13], [-8.85, 2.81, 36.44], [-8.85, 2.81, 33.26], [-8.85, 5.85, 33.22], [-8.86, 5.86, 30.24], [-8.85, 2.81, 30.22], [-8.88, 2.97, 27.25], [-8.83, 6.05, 27.21]], "relaxed_positions_A": [[-5.9, 1.52, 6.76], [-5.9, 4.57, 7.92], [-7.87, 1.52, 7.92], [-7.87, 3.07, 9.22], [-7.87, 6.06, 9.21], [-3.93, 4.57, 10.51], [-5.89, 1.53, 10.56], [-5.9, 4.57, 11.7], [-7.86, 1.52, 13.15], [-7.86, 4.57, 14.27], [-5.9, 1.52, 14.37], [-5.9, 3.05, 15.64], [-5.9, 0.0, 15.64], [-5.9, 4.57, 16.9], [-3.93, 1.52, 17.01], [-7.86, 4.57, 18.12], [-5.9, 1.56, 19.61], [-5.9, 4.64, 20.73], [-7.87, 1.54, 20.81], [-7.84, 3.04, 22.1], [-7.99, 0.01, 22.04], [-3.88, 4.62, 23.34], [-5.9, 1.77, 23.48], [-5.9, 4.91, 24.4], [-1.97, 1.52, 6.76], [-1.96, 4.57, 7.92], [-3.93, 1.52, 7.92], [-3.94, 3.07, 9.22], [-3.93, 6.06, 9.21], [-0.0, 4.57, 10.51], [-1.96, 1.53, 10.56], [-1.97, 4.57, 11.7], [-3.93, 1.52, 13.15], [-3.93, 4.57, 14.27], [-1.97, 1.52, 14.37], [-1.97, 3.05, 15.64], [-1.97, 0.0, 15.64], [-1.97, 4.57, 16.9], [0.0, 1.52, 17.01], [-3.93, 4.57, 18.12], [-1.97, 1.49, 19.56], [-1.96, 4.52, 20.68], [-3.92, 1.54, 20.81], [-3.95, 3.05, 22.1], [-3.81, 0.02, 22.05], [0.0, 4.41, 23.31], [-1.94, 1.4, 23.43], [-1.93, 4.38, 24.55], [-9.83, 1.52, 6.76], [-9.83, 4.57, 7.92], [-0.0, 1.52, 7.92], [-0.0, 3.07, 9.22], [-0.0, 6.06, 9.21], [-7.86, 4.57, 10.51], [-9.83, 1.53, 10.56], [-9.83, 4.57, 11.7], [-11.8, 1.52, 13.15], [-11.8, 4.57, 14.27], [-9.83, 1.52, 14.37], [-9.83, 3.05, 15.64], [-9.83, 0.0, 15.64], [-9.83, 4.57, 16.9], [-7.86, 1.52, 17.01], [-11.8, 4.57, 18.12], [-9.83, 1.49, 19.56], [-9.83, 4.52, 20.68], [-11.8, 1.42, 20.77], [0.0, 2.9, 22.06], [-11.8, 5.99, 22.07], [-7.92, 4.61, 23.34], [-9.86, 1.4, 23.42], [-9.86, 4.37, 24.55], [-0.01, 2.79, 35.99], [-0.01, 5.84, 36.31], [-0.01, 5.83, 33.12], [-0.01, 2.78, 33.08], [-0.01, 2.83, 30.01], [-0.01, 5.89, 30.08], [-0.01, 5.56, 27.07], [-0.01, 2.56, 26.98], [-5.91, 2.79, 35.99], [-5.91, 5.84, 36.31], [-5.9, 5.83, 33.12], [-5.9, 2.78, 33.08], [-5.9, 2.84, 30.04], [-5.9, 5.89, 30.17], [-5.9, 5.72, 27.23], [-5.9, 2.69, 27.03], [-2.96, 5.84, 35.99], [-2.96, 2.79, 36.31], [-2.96, 2.78, 33.12], [-2.96, 5.83, 33.08], [-2.96, 5.84, 30.13], [-2.95, 2.78, 30.16], [-2.93, 3.02, 27.24], [-2.98, 6.05, 27.2], [-8.86, 5.84, 35.99], [-8.86, 2.79, 36.31], [-8.85, 2.78, 33.12], [-8.85, 5.83, 33.08], [-8.85, 5.84, 30.13], [-8.86, 2.78, 30.16], [-8.88, 3.02, 27.24], [-8.83, 6.05, 27.2]], "largest_force_eV_per_A": 0.075}, "notes_on_the_results": {"known_limit": "Against measurements of liquid metals on crystals with a gap, this method's works of separation did worse than predicting no change. They are those of ideal, clean faces, and can be many times the measured ones, above all on diamond, SiC and nitrides. Our DFT code often warns that a k-mesh, which is shifted off Γ, lacks the crystal's symmetry. For 107 bulk crystals with that warning, the HSE06 gaps were within 0.1 eV of VASP's. Its effect on the slabs is untested. ", "warnings": ["The Fermi level has reached r²SCAN's own conduction band, whose carriers hold it back, so the barriers are less sure. The edges are read just behind the relaxed atoms."]}, "run_times": ["structure search with the learned potential PET-MAD and D3 (104 atoms): 118 s on 16 vCPUs (AMD EPYC).", "r²SCAN+rVV10 potentials and edges of a bulk crystal in our DFT code (8 atoms): 7 s on 16 vCPUs (Intel Xeon).", "HSE06 band edges of a bulk crystal in our DFT code (8 atoms): 10 s on 16 vCPUs (AMD EPYC).", "r²SCAN+rVV10 relaxation of a slab in our DFT code, 3 runs (32 to 104 atoms): 41 to 373 s each on 16 vCPUs (AMD EPYC, Intel Xeon).", "r²SCAN+rVV10 single point of a slab in our DFT code, 3 runs (32 to 104 atoms): 37 to 306 s each on 16 vCPUs (AMD EPYC, Intel Xeon)."]}